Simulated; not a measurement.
{"property": "segregation of a dopant, solute or vacancy to a planar fault", "host": "SiC", "host_structure": "zinc-blende", "fault": "coherent twin boundary on (1 1 1)", "guest": "Ge on a site of Si, neutral", "series": ["Guests on sites of Si at the coherent twin boundary on (1 1 1) in zinc-blende SiC"], "definition": "A segregation energy is that of the cell with the guest at a site, less that with it at the reference, 8.5 Å from the fault's middle. A negative one means that the fault binds the guest. The twin is a rotated one, which keeps the crystal's polarity. The record is for this charge alone, which needn't be the stable one.", "method": "r²SCAN, with plane waves and PAW, in a fixed periodic cell of 336 sites, in which the faults lie 18 Å apart and the guest 10.7 Å from its images. The learned potential PET-MAD, which knows no charge, relaxed 24 starts, with the guest or its neighbours pushed off each site. r²SCAN relaxed every atom, from each ideal site, shaken and without symmetry. The plane waves faded out smoothly about a cutoff of 390 eV, with Gaussian smearing of 0.01 eV, and energies are taken to zero width. The k-mesh was 2×2×1, shifted off Γ. The DFT code's search for lower electronic states ran on each final structure, and included magnetic ones. HSE06 and PBEsol repeated the main sites as single points on r²SCAN's structures, at 390 and 390 eV. The structures were scaled by 1.000 for PBEsol, which brings the pure host to that functional's own volume. There is no spin–orbit coupling, and no vibration or temperature. Neighbours are listed out to 2.30 Å, or to 1.22 times the nearest one's distance if that is more.", "known_errors": "No segregation energy has been checked against a measurement. Wider or longer cells moved ten guests' energies by 0.003 eV (3%) on average, and at most by 0.019. A search with about three times the starts, and harder shakes, changed one of 32 cases drawn at random by over 0.01 eV: an interstitial H, by 0.08. None of those guests had a lone pair.", "segregation_energy_on_the_site_nearest_the_fault's_middle_eV": {"r2SCAN": -0.018, "HSE06": -0.018, "PBEsol": -0.018}, "agreement": "The methods agree on the sign. They span 0, or 0% of their mean size.", "sites": [{"height_ang": -0.95, "segregation_energy_eV": {"r2SCAN": -0.018, "HSE06": -0.018, "PBEsol": -0.018}, "r2SCAN": {"without_the_guest": {"stacking": "hexagonal", "neighbours_ang": "3 C at 1.888, 1 C at 1.893", "bader_charge_e": 2.88}, "neighbours_ang": "3 C at 1.957, 1 C at 1.962", "move_off_the_site_ang": 0.0, "bader_charge_e": 1.54, "gap_on_a_mesh_that_misses_the_band_edges_eV": 2.3}}, {"height_ang": 1.57, "segregation_energy_eV": {"r2SCAN": 0.013, "HSE06": 0.013, "PBEsol": 0.014}, "r2SCAN": {"without_the_guest": {"stacking": "cubic", "neighbours_ang": "4 C at 1.885", "bader_charge_e": 2.9}, "neighbours_ang": "4 C at 1.954", "move_off_the_site_ang": 0.01, "bader_charge_e": 1.56, "gap_on_a_mesh_that_misses_the_band_edges_eV": 2.3}}, {"height_ang": -3.47, "segregation_energy_eV": {"r2SCAN": 0.003}, "r2SCAN": {"without_the_guest": {"stacking": "cubic", "neighbours_ang": "4 C at 1.886", "bader_charge_e": 2.89}, "neighbours_ang": "4 C at 1.956", "move_off_the_site_ang": 0.0, "bader_charge_e": 1.54, "gap_on_a_mesh_that_misses_the_band_edges_eV": 2.3}}, {"height_ang": 4.09, "segregation_energy_eV": {"r2SCAN": 0.0}, "r2SCAN": {"without_the_guest": {"stacking": "cubic", "neighbours_ang": "4 C at 1.886", "bader_charge_e": 2.89}, "neighbours_ang": "4 C at 1.956", "move_off_the_site_ang": 0.0, "bader_charge_e": 1.54, "gap_on_a_mesh_that_misses_the_band_edges_eV": 2.3}}, {"height_ang": 6.6, "segregation_energy_eV": {"r2SCAN": 0.0}, "r2SCAN": {"without_the_guest": {"stacking": "cubic", "neighbours_ang": "4 C at 1.886", "bader_charge_e": 2.89}, "neighbours_ang": "4 C at 1.956", "move_off_the_site_ang": 0.0, "bader_charge_e": 1.54, "gap_on_a_mesh_that_misses_the_band_edges_eV": 2.3}}, {"height_ang": -8.5, "role": "the reference", "stands_at_eV": 0.0, "r2SCAN": {"without_the_guest": {"stacking": "cubic", "neighbours_ang": "4 C at 1.886", "bader_charge_e": 2.89}, "neighbours_ang": "4 C at 1.956", "move_off_the_site_ang": 0.0, "bader_charge_e": 1.54, "gap_on_a_mesh_that_misses_the_band_edges_eV": 2.3}}], "change_in_the_fault's_energy_for_each_percent_of_those_sites_mJ_per_m2": {"about": "It's an estimate for dilute guests spread at random, with no segregation. One part sums the energies on the 4 atomic planes of Si nearest the fault, and is uncertain by about 0.4, from the reference alone. The other is from the fault's own stress, as each per cent changes the lattice by +0.048%, taken as alike along all axes.", "r2SCAN": 0.2, "its_parts": {"from_the_sites": 0.0, "from_the_lattice": 0.3}}, "relaxation_volume_at_the_reference_from_the_cell's_pressure_r2SCAN_ang3": 3.0, "clean_fault_r2SCAN": {"energy_mJ_per_m2": -2.4, "expansion_along_the_normal_ang": 0.007, "volume_for_each_site_ang3": 10.34}, "perfect_crystal_r2SCAN": {"space_group": "F-43m (216)", "unstrained_cell_to_which_the_indices_refer": {"a_ang": 4.356, "b_ang": 4.356, "c_ang": 4.356, "alpha": 90.0, "beta": 90.0, "gamma": 90.0}, "bulk_modulus_at_fixed_shape_and_sites_GPa": 227, "unstrained_gap_eV": 1.72}, "structures_r2SCAN": {"about": "The atoms are those nearest the guest, in Å from it, with z along the fault's normal.", "cell_ang": [[9.241, -5.336, 0.0], [0.0, 10.671, 0.0], [0.0, 0.0, 35.227]], "at_a_height_of_-0.95_ang": ["Ge 0.000 0.000 0.000", "C 1.596 0.922 -0.657", "C 0.000 -1.843 -0.657", "C -1.596 0.922 -0.657", "C 0.000 0.000 1.962", "Si 1.551 2.678 -0.002", "Si 3.095 0.004 -0.002", "Si -1.544 -2.683 -0.002", "Si 1.544 -2.682 -0.002", "Si -3.095 0.004 -0.002", "Si -1.551 2.678 -0.002", "Si 0.000 -1.786 2.535", "Si -1.546 0.893 2.535", "Si 1.549 0.895 -2.533", "Si 1.547 0.893 2.535", "Si 0.000 -1.789 -2.533", "Si -1.550 0.895 -2.533"], "at_the_reference": ["Ge 0.000 0.000 0.000", "C 1.596 0.922 -0.652", "C 0.000 -1.843 -0.652", "C -1.596 0.922 -0.652", "C 0.000 0.000 1.958", "Si 1.550 2.679 -0.002", "Si 3.095 0.003 -0.002", "Si -1.545 -2.682 -0.002", "Si 1.545 -2.682 -0.002", "Si -3.095 0.003 -0.002", "Si -1.550 2.679 -0.002", "Si -1.546 -0.893 2.531", "Si 1.546 -0.893 2.531", "Si 0.000 -1.790 -2.528", "Si 0.000 1.785 2.531", "Si 1.550 0.895 -2.528", "Si -1.550 0.895 -2.528"]}, "run_times": ["r²SCAN relaxation of the perfect crystal, in the DFT code (2 atoms): 8 s on 8 vCPUs (AMD EPYC).", "r²SCAN relaxation of a fault, with single points of it and of the perfect crystal, in the DFT code (28 atoms): 40 s on 16 vCPUs (AMD EPYC).", "a search of a guest's sites and forms on the learned potential PET-MAD (336 atoms): 212 s on 16 vCPUs (AMD EPYC).", "r²SCAN runs of the wide cell without a guest, in the DFT code, 2 runs (336 atoms): 35 to 84 s each on 16 vCPUs (AMD EPYC, AMD EPYC 9755).", "r²SCAN relaxation and single point of a guest at one site, in the DFT code, 6 runs (336 atoms): 220 to 623 s each on 16 vCPUs (AMD EPYC, Intel Xeon).", "HSE06 single points on r²SCAN's structures, in the DFT code (336 atoms): 1,919 s on 32 vCPUs (AMD EPYC 9755).", "PBEsol search for the perfect crystal's volume, in the DFT code (2 atoms): 3 s on 8 vCPUs (AMD EPYC).", "PBEsol single points on r²SCAN's structures, in the DFT code, 3 runs (336 atoms): 162 to 482 s each on 16 vCPUs (AMD EPYC 9755, Intel Xeon)."]}